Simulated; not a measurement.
{"formula": "La2ScRhO6", "space_group": "P2_1/c", "property": "effective masses", "method": {"name": "r²SCAN without spin–orbit coupling or phonons, as the bare bands' conductivity masses, averaged over each edge's carriers at 300 K", "program": "The DFT code and BoltzTraP2 26.3.1"}, "notes": ["A carrier's mass is the harmonic mean over directions.", "The distance to the next band is the least at one k-point, among the states within 0.1 eV of the edge.", "Coordinates of k are in the reciprocal axes of the conventional cell.", "The remaining notes are on the crystal's structure and ground state.", "In our tests on compounds of Rh, Ir, Pd, Pt or Au with oxygen or a halogen, the gap in r²SCAN was typically 30 to 50% narrower than HSE06's, which may itself be too wide."], "caution": "Some of these results are doubtful; see the notes after them.", "values": {"electron_mass_mₑ": 1.2, "electron_masses_by_direction_mₑ": {"at 2° from the normal to the ab plane": 0.75, "across that direction": 1.6}, "electron_density_of_states_mass_mₑ": 1.8, "effective_density_of_conduction_states_at_300_K_per_cm3": 6.2e+19, "conduction_bottom_at": "Γ", "distance_to_the_next_conduction_band_eV": 0.0, "hole_mass_mₑ": 3.8, "hole_masses_by_direction_mₑ": {"along b": 3.1, "at 7° from c": 3.9, "at 7° from the normal to the bc plane": 4.8}, "hole_density_of_states_mass_mₑ": 8.1, "effective_density_of_valence_states_at_300_K_per_cm3": 5.8e+20, "valence_top_at": "zone-boundary point k = (0.5, 0.5, −0.5)", "distance_to_the_next_valence_band_eV": 0.0}, "structure": {"cell": {"a": 5.618, "b": 5.716, "c": 9.741, "beta": 124.95}, "sites": [["La", "4e", 0.2611, 0.0455, 0.7507], ["Sc", "2a", 0, 0, 0], ["Rh", "2d", 0.5, 0, 0.5], ["O", "4e", 0.1636, 0.0239, 0.2518], ["O", "4e", 0.255, 0.7062, 0.0472], ["O", "4e", 0.3422, 0.2083, 0.0461]], "relaxed_in": "r²SCAN", "starting_structure": "a guess, made by putting other elements into another crystal's structure, and relaxing or resizing it with learned potentials"}, "ground_state": {"method": "r²SCAN", "program": "dft", "energy_above_hull_meV_per_atom": 0, "magnetic_order": "none"}, "notes_on_the_results": {"notes": ["Two bands meet at the valence top.", "The gap of these bands, 2.11 eV, is well under HSE06's with spin–orbit coupling, 3.55, but HSE06 can overstate the gaps of such compounds, so either may be the nearer."], "on_the_method": {"known_error": "We have no test on bands as narrow as its holes', whose masses depend strongly on the functional, and whose real carriers often hop as small polarons."}}, "run_times": {"this_property": ["r²SCAN single point with band energies, 5 runs (20 atoms, 36 k-points): from 10 s (bands at 63 k-points) to 28 s (bands at 320 k-points) on 16 vCPUs (AMD EPYC), summing to 1.8 min.", "r²SCAN single point with band energies, 2 runs (20 atoms, 36 k-points): 10 s (bands at 1 k-point) and 12 s (bands at 9 k-points) on 4 vCPUs (AMD EPYC).", "BoltzTraP2, band interpolation and Boltzmann transport (20 atoms, 10 bands, 583 irreducible k-points): 28 s on 4 vCPUs (AMD EPYC).", "Together these used 32 vCPU-minutes."]}}